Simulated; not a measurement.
{"formula": "ScIr6Si4", "space_group": "P-6m2", "property": "plasma frequency and Fermi velocity", "method": {"name": "r²SCAN", "program": "The DFT code and BoltzTraP2 26.3.1", "known_error": "In our tests on 28 metals, its plasma frequencies missed the measured ones by 13% in the median and were mostly too high, most of all in the magnets Fe and FeSn, at 1.7 and 2.6 times the measured."}, "notes": ["BoltzTraP2 interpolated the bands from 720 irreducible k-points. The sums over the Fermi surface are at 300 K, without spin–orbit coupling. The plasma frequency is Drude's, unscreened. All electrons are taken to have one mean free path λ, which isn't calculated. Correlations that make electrons heavier are left out."], "structure": {"cell": {"a": 6.975, "c": 3.756}, "sites": [["Sc", "1a", 0, 0, 0], ["Ir", "3j", 0.5334, 0.4666, 0], ["Ir", "3k", 0.1956, 0.8044, 0.5], ["Si", "1c", "1/3", "2/3", 0], ["Si", "3k", 0.8058, 0.1942, 0.5]], "relaxed_in": "r²SCAN", "starting_structure": "a guess, made by putting other elements into another crystal's structure, and relaxing or resizing it with learned potentials"}, "values": {"plasma_frequency_eV": 2.62, "rms_fermi_velocity_1e5_m_per_s": 3.64, "resistivity_times_mean_free_path_1e-16_ohm_m2": 29.6, "lowest_plasma_frequency_eV": 2.31, "highest_plasma_frequency_eV": 3.16, "resistivity_times_mean_free_path_along_best_axis_1e-16_ohm_m2": 23.0, "resistivity_times_mean_free_path_along_worst_axis_1e-16_ohm_m2": 34.5}, "ground_state": {"method": "r²SCAN", "program": "dft", "energy_above_hull_meV_per_atom": 8, "magnetic_order": "none"}, "notes_on_the_results": {"notes": ["The plasma frequency is 2.31 eV in the ab plane and 3.16 along c, with a root mean square of 2.62. On their own k-mesh, these sums have 0.29 states per eV and atom at the Fermi level.", "The resistivity times λ is 34.5 × 10⁻¹⁶ Ω m² in the ab plane and 23.0 along c, with a harmonic mean of 29.6."]}, "run_times": {"this_property": ["r²SCAN single point with band energies (11 atoms, 396 k-points, bands at 56 k-points): 22 s on 4 vCPUs (AMD EPYC).", "r²SCAN single point with band energies, 6 runs (11 atoms, 396 k-points): from 13 s (bands at 140 k-points) to 25 s (bands at 720 k-points) on 16 vCPUs (AMD EPYC), summing to 2.0 min.", "BoltzTraP2, band interpolation and Boltzmann transport, 4 runs (11 atoms, 6 bands): from 3 s (140 irreducible k-points) to 8 s (720 irreducible k-points) on 4 vCPUs (AMD EPYC), summing to 21 s.", "Together these used 35 vCPU-minutes."]}}